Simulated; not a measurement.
{"property": "nucleation of a metal on a surface: a small cluster, flat against heaped", "metal": "Nb", "atoms": 2, "substrate": "a free monolayer of MoS₂, with one top S in 16 missing", "series": ["Nb clusters on a free monolayer of MoS₂, with one top S in 16 missing, by the number of atoms", "Clusters of 2 atoms on a free monolayer of MoS₂, with one top S in 16 missing, by the metal", "Clusters of 2 Nb atoms, by the substrate"], "slab": "The sheet has the bulk crystal's lattice, and one atom is held so that it can't drift. Its cell has 47 atoms.", "method": "Plane-wave PAW DFT, with a dipole correction, a 2×2 k-mesh and 0.03 eV of Gaussian smearing, from which the energies are extrapolated to none. r²SCAN+rVV10 (cutoff 450 eV) chose the structures. PBEsol (420 eV) and rev-vdW-DF2 (420 eV) relaxed those again wherever they give a value, with no wider search. All are on r²SCAN+rVV10's lattice. HSE06+D3(BJ) (420 eV) gives single points on r²SCAN+rVV10's structures. In the DFT code each final energy had a search for lower electronic states with collinear spins, which doesn't try every magnetic order. There is no spin–orbit, zero-point or thermal term, and no vibrations were calculated. The free atom is in each method's lowest state, which needn't be the real atom's.", "search": "The learned potentials PET-MAD-S v1.6.0 and PET-OMat-S v1.0.0 (with D3) and a third one relaxed 350 random, grown and altered starts, and any that split or came within 4.3 Å of its periodic image was dropped. r²SCAN+rVV10 at 450 eV on a 1×1 k-mesh shifted off Γ began to relax 15 of their low structures, and went on with 5, of which 3 had the full settings. A potential also chose some of the relaxations' steps, but every structure here ends on DFT's own forces (at most 0.06 eV/Å, or 0.08 in the other relaxed methods).", "definitions": "A cluster is heaped if an atom sits on top of others, or stands over 1.2 Å above one and clearly further from the slab, so an upright one counts. Any other is called flat, and can be tilted, puckered or even three-dimensional. Either may be a saddle. One under which a bond of the slab has parted counts apart, as reacted. Reactions, alloying and defects weren't searched for. But for their difference, the energies are of the lower of flat and heaped, and a positive binding is a gain.", "known_errors": "This method missed our own marks against measurements. In r²SCAN+rVV10, dimers' binding on metals had a median error of 47% (0.09 eV; always guessing the measured median gives 34%), too strong in 6 of 14, with the right sign in 10 of 11 changes over 0.1 eV. Lone atoms' binding, nearly all on metals, had a median error of 26% (0.53 eV; always guessing the measured median gives 15%), too strong in 21 of 26, with the right sign in 48 of 62 changes over 0.1 eV. Whether the flat cluster of six is the lower gave the observed wetting in 50 of 59 pairs, and wrongly said 'wets' in 9 and 'does not wet' in 0, while guessing that metals alone are wetted gets 50. No nitride, silica or passivated face was among these. A search of twice the effort from another seed, on 25 random pairs of this sort, ended over 0.1 eV lower for 8 of 129 structures and as much higher for 1 (by at most 1.2 eV, or 11% of that one's binding against free atoms). It found 6 forms that the first hadn't, and missed 3. With a denser mesh (and a metal one layer thicker) or a wider sheet, the binding per atom of 12 clusters of four against free atoms moved by at most 0.09 eV (2%). Heaped less flat moved by at most 0.11 eV (10% of its mean size), but for one case whose new search missed the lowest heap, by 2.0 eV.", "doubts": ["The lone adatom sits in the cell's one vacancy, so a binding against lone adatoms or smaller clusters sets one cluster on one vacancy against parts that each have their own. It's far weaker than the binding of an atom that arrives over the perfect sheet, and a negative value doesn't mean that the atoms repel.", "Some of these results are doubtful; see the notes after them."], "note": "Its flat form's atoms differ in height by 0.9 Å, so that form isn't a level layer.", "energies_eV": {"binding per atom, against lone adatoms": {"r²SCAN+rVV10": -0.54, "PBEsol": -0.22, "rev-vdW-DF2": -0.3, "HSE06+D3(BJ)": -0.68}, "binding of the last atom, against a lone adatom": {"r²SCAN+rVV10": -1.08, "PBEsol": -0.44, "rev-vdW-DF2": -0.6, "HSE06+D3(BJ)": -1.36}, "energy per atom over the bulk metal": {"r²SCAN+rVV10": 1.76, "PBEsol": 1.74, "rev-vdW-DF2": 1.74}, "binding per atom, against free atoms": {"r²SCAN+rVV10": 5.0, "PBEsol": 5.96, "rev-vdW-DF2": 5.61, "HSE06+D3(BJ)": 5.38}}, "agreement_on_the_sign": {"binding per atom, against lone adatoms": "all 4 methods agree"}, "forms_not_found": {"heaped": "Of the heaped structures that r²SCAN+rVV10 followed, 3 became flat."}, "reacted_over_the_lowest_intact_in_r²SCAN+rVV10_eV": -1.8, "structures_in_r²SCAN+rVV10": {"surface_cell_ang": [[12.69, 0.0], [-6.35, 10.99]], "flat": {"shape": "a line", "raised_atoms": 0, "distances_between_neighbours_ang": [2.2], "each_atom's_nearest_in_the_slab_ang": ["Mo 2.75, Mo 2.75, S 2.80, S 2.80, Mo 2.95, S 3.14", "S 2.41, S 2.41"], "heights_over_the_clean_slab's_highest_atom_but_H_ang": [0.41, 1.35], "largest_move_of_a_slab_atom_but_H_ang": 0.15, "bader_charge_e": 1.36, "atoms'_Hirshfeld_moments_muB": [0.0, 0.0], "moment_of_the_cell_muB": 0.0, "highest_filled_and_lowest_empty_level_on_the_mesh_from_the_vacuum_eV": [-4.17, -3.49], "binding_within_the_cluster_lifted_off_and_frozen_eV": 3.41, "binding_of_that_frozen_cluster_to_the_slab_eV": 6.58, "distance_to_its_periodic_image_ang": 11.1, "atoms_from_its_middle_ang": ["Nb -0.86 -0.50 -0.47", "Nb 0.86 0.50 0.47"], "nearest_slab_atoms_ang": ["S 2.60 -0.38 -0.95", "S 0.97 2.44 -0.95", "Mo -0.52 -2.15 -2.64", "Mo -2.13 0.63 -2.64", "S -2.08 -2.96 -0.98", "S -3.61 -0.31 -0.98", "Mo 1.01 0.58 -2.48", "S 1.02 -2.97 -0.98", "S -2.07 2.37 -0.98"]}, "reacted": {"shape": "a line", "distances_between_neighbours_ang": [3.32], "each_atom's_nearest_in_the_slab_ang": ["S 2.39, Mo 2.57, S 2.57", "S 2.36, S 2.48, Mo 2.53, S 2.70"], "heights_over_the_clean_slab's_highest_atom_but_H_ang": [0.39, 0.41], "slab_bonds_parted": {"Mo–S": 3}, "largest_move_of_a_slab_atom_but_H_ang": 2.69, "bader_charge_e": 2.47, "atoms'_Hirshfeld_moments_muB": [0.0, 0.0], "moment_of_the_cell_muB": 0.0, "highest_filled_and_lowest_empty_level_on_the_mesh_from_the_vacuum_eV": [-5.32, -4.34], "distance_to_its_periodic_image_ang": 9.6, "atoms_from_its_middle_ang": ["Nb -0.32 1.63 -0.01", "Nb 0.32 -1.63 0.01"], "nearest_slab_atoms_ang": ["S 0.16 0.02 1.69", "S -2.12 -1.56 -0.36", "Mo -0.63 -0.58 -2.08", "Mo 1.03 2.10 -2.15", "S 0.96 3.82 -0.38", "S -0.52 -4.18 -0.30", "Mo -2.15 2.06 -2.05", "S -2.06 3.76 -0.33", "Mo 1.01 -3.44 -2.01", "S 2.42 1.12 -0.41", "Mo 2.46 -0.71 -1.92", "S -3.66 1.14 -0.39"]}}, "states_in_HSE06+D3(BJ)": {"flat": {"moment_of_the_cell_muB": 0.0, "highest_filled_and_lowest_empty_level_on_the_mesh_from_the_vacuum_eV": [-4.33, -3.26]}, "clean slab": {"band_edges_from_the_vacuum_on_a_3x3_mesh_through_Gamma_eV": [-6.25, -4.62]}}, "lone_adatom": {"binding_against_the_free_atom_eV": {"r²SCAN+rVV10": 5.54, "PBEsol": 6.18, "rev-vdW-DF2": 5.9, "HSE06+D3(BJ)": 6.06}, "in_r²SCAN+rVV10": {"each_atom's_nearest_in_the_slab_ang": ["Mo 2.62, Mo 2.62, S 2.68, S 2.68, Mo 2.91"], "heights_over_the_clean_slab's_highest_atom_but_H_ang": [0.27], "largest_move_of_a_slab_atom_but_H_ang": 0.15, "bader_charge_e": 0.95, "atoms'_Hirshfeld_moments_muB": [0.9], "moment_of_the_cell_muB": 1.0, "highest_filled_and_lowest_empty_level_on_the_mesh_from_the_vacuum_eV": [-4.72, -3.99]}}, "free_atom's_unpaired_electrons": {"r²SCAN+rVV10": 5.0, "PBEsol": 5.0, "rev-vdW-DF2": 5.0, "HSE06+D3(BJ)": 5.0}, "bulk_metal_cohesive_energy_eV": {"r²SCAN+rVV10": 6.76, "PBEsol": 7.7, "rev-vdW-DF2": 7.34}, "clean_slab_in_r²SCAN+rVV10": {"band_edges_from_the_vacuum_on_a_3x3_mesh_through_Gamma_eV": [-6.02, -4.85]}, "notes_on_the_results": {"doubts": ["With 2 Nb a reacted structure lies lower in r²SCAN+rVV10, so the intact ones that the energies use are only metastable.", "The program questioned the state or energy of the free atom in PBEsol (fractionally_occupied_shell) and the free atom in rev-vdW-DF2 (fractionally_occupied_shell)."]}, "run_times": ["relaxations with a learned potential, and not DFT, 6 runs (48 to 49 atoms): 1 to 11 s each on one shared H100.", "search for a cluster's structures on the learned potential PET-MAD-S v1.6.0, 2 runs (48 to 49 atoms): 119 to 195 s each on 8 vCPUs (AMD EPYC).", "search for a cluster's structures on the learned potential PET-OMat-S v1.0.0, 2 runs (48 to 49 atoms): 94 to 132 s each on 8 vCPUs (AMD EPYC, Intel Xeon).", "r²SCAN+rVV10 points of a first look at a cluster, in the DFT code, 8 runs (48 to 49 atoms): 12 to 15 s each on one H100.", "r²SCAN+rVV10 points of a first look at a cluster (first steps chosen on PET-MAD-S v1.6.0, corrected to them), in the DFT code, 6 runs (48 to 49 atoms): 19 to 24 s each on one H100.", "r²SCAN+rVV10 points of a first look at a cluster (first steps chosen on PET-OMat-S v1.0.0, corrected to them), in the DFT code, 7 runs (48 to 49 atoms): 17 to 21 s each on one H100.", "r²SCAN+rVV10 points that relax a cluster, in the DFT code, 2 runs (48 to 49 atoms): 14 to 15 s each on one H100.", "r²SCAN+rVV10 points that relax a cluster (first steps chosen on PET-MAD-S v1.6.0, corrected to them), in the DFT code, 2 runs (48 to 49 atoms): 19 to 24 s each on one H100.", "r²SCAN+rVV10 points that relax a cluster (first steps chosen on PET-OMat-S v1.0.0, corrected to them), in the DFT code, 5 runs (48 to 49 atoms): 13 to 57 s each on one H100.", "r²SCAN+rVV10 points that relax a cluster, with the search for lower states, in the DFT code, 2 runs (49 atoms): 29 to 34 s each on one H100.", "r²SCAN+rVV10 points that relax a cluster, with the search for lower states (first steps chosen on PET-MAD-S v1.6.0, corrected to them), in the DFT code, 2 runs (48 to 49 atoms): 30 to 73 s each on one H100.", "r²SCAN+rVV10 points that relax a cluster, with the search for lower states (first steps chosen on PET-OMat-S v1.0.0, corrected to them), in the DFT code, 2 runs (48 to 49 atoms): 24 to 34 s each on one H100.", "PBEsol points that relax a cluster, with the search for lower states, in the DFT code (49 atoms): 19 s on one H100.", "rev-vdW-DF2 points that relax a cluster, with the search for lower states, in the DFT code (49 atoms): 16 s on one H100.", "HSE06+D3(BJ) single point of a cluster on its slab, with the search for lower states, in the DFT code, 2 runs (48 to 49 atoms): 31 to 62 s each on one H100.", "r²SCAN+rVV10 single points of a cluster lifted off its slab, with the search for lower states, in the DFT code (2 atoms): 10 s on one H100.", "r²SCAN+rVV10 relaxation of a clean slab (47 atoms): 125 s on 16 vCPUs (AMD EPYC).", "test of whether clusters break a slab's bonds, on the learned potential PET-MAD-S v1.6.0 (51 atoms): 83 s on 4 vCPUs (Intel Xeon).", "test of whether clusters break a slab's bonds, on the learned potential PET-OMat-S v1.0.0 (51 atoms): 56 s on 4 vCPUs (Intel Xeon).", "drawing of a cluster's random starts, 14 runs (48 to 53 atoms): 2 to 6 s each on 4 vCPUs (AMD EPYC, Intel Xeon).", "PBEsol relaxation of a clean slab, 2 runs (47 atoms): 14 to 40 s each on 16 vCPUs (AMD EPYC).", "PBEsol points that relax a cluster, with the search for lower states (first steps chosen on PET-MAD-S v1.6.0, corrected to them), in the DFT code (48 atoms): 24 s on one H100.", "rev-vdW-DF2 relaxation of a clean slab, 2 runs (47 atoms): 23 to 50 s each on 16 vCPUs (AMD EPYC).", "rev-vdW-DF2 points that relax a cluster, with the search for lower states (first steps chosen on PET-MAD-S v1.6.0, corrected to them), in the DFT code (48 atoms): 25 s on one H100.", "r²SCAN+rVV10 single point of a clean slab, with the search for lower states, in the DFT code (47 atoms): 124 s on 16 vCPUs (AMD EPYC).", "r²SCAN+rVV10 states of a free atom in the DFT code (1 atoms): 89 s on 8 vCPUs (AMD EPYC).", "r²SCAN+rVV10 relaxation of a bulk metal in the DFT code (1 atoms): 10 s on 8 vCPUs (AMD EPYC).", "r²SCAN+rVV10 single point of a clean slab, for its band edges, in the DFT code (47 atoms): 10 s on one H200.", "PBEsol single point of a clean slab, with the search for lower states, in the DFT code (47 atoms): 35 s on 16 vCPUs (AMD EPYC).", "PBEsol states of a free atom in the DFT code (1 atoms): 28 s on 8 vCPUs (AMD EPYC).", "PBEsol relaxation of a bulk metal in the DFT code (1 atoms): 8 s on 8 vCPUs (AMD EPYC).", "rev-vdW-DF2 single point of a clean slab, with the search for lower states, in the DFT code (47 atoms): 39 s on 16 vCPUs (AMD EPYC).", "rev-vdW-DF2 states of a free atom in the DFT code (1 atoms): 267 s on 8 vCPUs (AMD EPYC).", "rev-vdW-DF2 relaxation of a bulk metal in the DFT code (1 atoms): 9 s on 8 vCPUs (AMD EPYC).", "HSE06+D3(BJ) single point of a clean slab, with the search for lower states, in the DFT code (47 atoms): 30 s on one H100.", "HSE06+D3(BJ) states of a free atom in the DFT code (1 atoms): 329 s on 8 vCPUs (AMD EPYC 9755).", "HSE06+D3(BJ) single point of a clean slab, for its band edges, in the DFT code (47 atoms): 10 s on one H100."]}